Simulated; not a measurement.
{"formula": "Tl2AtBr", "space_group": "R-3m", "property": "orbital make-up of the electronic states", "method": {"name": "r²SCAN+rVV10, with Löwdin's projections of the states", "program": "our DFT code", "known_error": "In our tests on 61 crystals, our DFT code and VASP agreed within 0.05 eV on a centre and 1 point on a share nine times in ten, but another choice of orbitals often changes a share by 10 to 60% of itself, and typically moves a centre by 0.1 eV, or by 0.3 for an early metal's d and 0.7 for a metal's p."}, "notes": ["Our DFT code projects the states on free atoms' orbitals, made orthogonal by Löwdin's method, and our own script averages over energy, so counts and shares are approximate.", "A shell's centre is the mean energy of the middle 80% of its filled states, over all its element's atoms, and its marks are the means around their 10% and 90% points. Its count includes its share of the bonds, so a formally empty shell has one too.", "Energies are from the valence-band top, and states are counted down to −17 eV. A shell may have gaps between its marks, so its centre is a mean and needn't be a level. Weight in a distant band can pull a mark far out, and the centre too.", "The shares of the highest filled and the lowest empty state are means over any states that are degenerate with them. Those within 0.3 eV can differ, since a flatter band nearby can outweigh that state.", "The rest of the states lies in shells that aren't named, such as most elements' outer s, or in no orbital, as between the atoms.", "These states are calculated without spin–orbit coupling, which would split At 6p, Br 4p and Tl 6p.", "The remaining notes are on the crystal's structure and ground state.", "Nearly all the compounds of At from which the hull is built are copies of like elements' compounds, so a missing competing phase is likelier than usual.", "Spin–orbit coupling, left out unless a result names it, is strong in At. In our r²SCAN tests it raised four astatides' formation energies by 0.2 eV per At atom, lowered KAtF₄'s by as much, and narrowed the astatides' gaps by up to 0.9 eV.", "Without spin–orbit coupling, the gap in r²SCAN+rVV10 of a halide of Tl or Pb is typically about 10% too narrow.", "With spin–orbit coupling a gap in r²SCAN+rVV10 is usually too narrow, so it needn't be nearer the real one than the gap without."], "values": {"filled_shells": {"Tl 6s": {"electrons_per_atom": 2.0, "centre_eV": -4.29, "lower_mark_eV": -5.4, "upper_mark_eV": -0.7}, "Tl 6p": {"electrons_per_atom": 0.9, "centre_eV": null, "lower_mark_eV": null, "upper_mark_eV": -1.0}, "At 6p": {"electrons_per_atom": 5.2, "centre_eV": -1.47, "lower_mark_eV": -3.6, "upper_mark_eV": -0.6}, "Br 4p": {"electrons_per_atom": 5.4, "centre_eV": -2.29, "lower_mark_eV": -4.1, "upper_mark_eV": -1.0}}, "shares_within_0.3_eV_of_the_valence_band_top_percent": {"At 6p": 40, "Tl 6s": 31, "Br 4p": 23, "Tl 6p": 4, "the rest": 1}, "shares_within_0.3_eV_of_the_conduction_band_bottom_percent": {"Tl 6p": 82, "At 6p": 2, "Br 4p": 1, "Tl 6s": 1, "the rest": 14}, "shares_of_the_highest_filled_state_percent": {"At 6p": 50, "Tl 6s": 34, "Br 4p": 15, "Tl 6p": 1, "the rest": 1}, "shares_of_the_lowest_empty_state_percent": {"Tl 6p": 85, "the rest": 15}}, "structure": {"cell": {"a": 4.874, "c": 23.142}, "sites": [["Tl", "6c", 0, 0, 0.2416], ["At", "3a", 0, 0, 0], ["Br", "3b", 0, 0, 0.5]], "relaxed_in": "r²SCAN+rVV10", "starting_structure": "a guess, made by putting other elements into another crystal's structure, with its cell estimated from like compounds, by learned potentials and a fit to DFT's volumes"}, "ground_state": {"method": "r²SCAN+rVV10", "program": "our DFT code", "energy_above_hull_meV_per_atom": 28, "magnetic_order": "none"}, "notes_on_the_results": {"notes": ["Part of Tl 6p lies far down, among the s bands, which pull its lower mark down to −14.2 eV, and can pull its centre too, which comes out at −3.59 eV, so neither is given as a value."]}, "run_times": {"this_property": ["Our DFT code, r²SCAN+rVV10 single point with density of states (4 atoms, 6×6×6 k-mesh, 14×14×14 k-mesh for the density of states): 15 s on 16 vCPUs (Intel Xeon)."]}}